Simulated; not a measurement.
{"formula": "FrGd2CuS4", "space_group": "Cmcm", "property": "effective masses", "method": {"name": "r²SCAN+rVV10 without spin–orbit coupling or phonons, as the bare bands' conductivity masses, averaged over each edge's carriers at 300 K", "program": "The DFT code and BoltzTraP2 26.3.1", "known_error": "We have no test on magnets, whose masses depend strongly on the functional."}, "notes": ["A carrier's mass is the harmonic mean over directions.", "The distance to the next band is the least at one k-point, among the states within 0.1 eV of the edge.", "The moments are held in their order, which a real crystal may have lost at 300 K. Another order, even of nearly the same energy, can halve or double a heavy mass.", "Coordinates of k are in the reciprocal axes of the conventional cell.", "The remaining notes are on the crystal's structure and ground state.", "Nearly all the compounds of Fr from which the hull is built are copies of like elements' compounds, so a missing competing phase is likelier than usual.", "The gap in r²SCAN+rVV10 is typically 20 to 30% too narrow, by our tests.", "r²SCAN+rVV10 can choose the wrong magnetic order, or give one to a crystal that really has none."], "structure": {"cell": {"a": 4.027, "b": 14.223, "c": 13.885}, "sites": [["Fr", "4c", 0, 0.1037, 0.25], ["Gd", "8f", 0, 0.3658, 0.0599], ["Cu", "4c", 0, 0.8296, 0.25], ["S", "4a", 0, 0, 0], ["S", "4c", 0, 0.413, 0.25], ["S", "8f", 0, 0.2553, 0.6062]], "relaxed_in": "r²SCAN+rVV10", "starting_structure": "a guess, made by putting other elements into another crystal's structure, with its cell estimated from like compounds, by learned potentials and a fit to DFT's volumes"}, "values": {"electron_mass_mₑ": 0.74, "electron_masses_by_direction_mₑ": {"along a": 0.37, "along b": 1.2, "along c": 2.0}, "electron_density_of_states_mass_mₑ": 0.93, "effective_density_of_conduction_states_at_300_K_per_cm3": 2.2e+19, "conduction_bottom_at": "zone-boundary point k = (0, 1, 0)", "distance_to_the_next_conduction_band_of_its_spin_eV": 0.0, "hole_mass_mₑ": 2.1, "hole_masses_by_direction_mₑ": {"along a": 1.1, "along c": 3.2, "along b": 4.0}, "hole_density_of_states_mass_mₑ": 3.2, "effective_density_of_valence_states_at_300_K_per_cm3": 1.5e+20, "valence_top_at": "near k = (0, 1, 0.33)", "distance_to_the_next_valence_band_of_its_spin_eV": 0.0}, "ground_state": {"method": "r²SCAN+rVV10", "program": "dft", "energy_above_hull_meV_per_atom": 0, "magnetic_order": "antiferromagnetic"}, "run_times": {"this_property": ["r²SCAN+rVV10 single point with band energies, 6 runs (16 atoms, 96 k-points, spin-polarised): from 2.9 min (bands at 1 k-point) to 12 min (bands at 320 k-points) on 16 vCPUs (Intel Xeon), summing to 40 min.", "BoltzTraP2, band interpolation and Boltzmann transport (16 atoms, 14 bands, 374 irreducible k-points): 4 s on 4 vCPUs (Intel Xeon).", "Together these used 11 vCPU-hours."]}}